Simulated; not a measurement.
{"film": "amorphous In–Ga–Zn oxide (In:Ga:Zn = 1:2:1)", "defect": "one added O", "method": "Plane-wave PAW DFT in our DFT code, at the one k-point (¼, ¼, ¼) and at the film's own fixed lattice. r²SCAN found the structures, with the middle of a smooth cutoff at 330 eV in the searches and then at 540 eV. HSE06, DD-PBE0 and HISS are single points at those structures, at 510 eV. DD-PBE0 has 1/ε∞ = 0.287 of exact exchange, by the film's calculated ε∞, and HISS is a double range-separated hybrid. An even number of electrons was relaxed without spin, and then tested for a lower magnetic state in r²SCAN, but in the hybrids only at a peroxide's saddles with a narrow gap. \"HSE06, relaxed\" is no single point, but has each structure converged again in HSE06. At each charge DFT relaxed starting structures about the site. Where a first round of those gave a form of the wanted sort, with an even number of electrons, a learned potential proposed more. The lowest form of that sort was taken, which needn't be the lowest in the cell. Where hops were searched, it then settled, step by step, into any lower minimum that it reaches with its charge kept, either over less than 0.2 eV or, if that minimum is no hop away, by a way no higher than its lowest hop. The film wasn't annealed about it. At −2 the added O is an oxide ion like the rest, and is taken to be the one that is left over when all O are matched to the perfect film's sites by the least movement. At 0 two O are bonded, as a peroxide. The first starts lay within about 3.5 Å of the chosen O, and were followed wherever they relaxed to. The charge −1, which has one hole within 4.2 Å of the added O, was searched from their forms. A single hole counts as trapped if two atoms have at least 0.45 of its spin in r²SCAN, by Hirshfeld's moments. r²SCAN tends to spread a hole, and to distort the film too little about it. It may find none where a hybrid would, and the hybrids' single points may bind one too weakly. That, or a missed form, would make the correlation energy U too low. So a hole was also relaxed in HSE06 directly, with the metals pushed back from one O near the defect, and the spin set there. It began from r²SCAN's lowest minimum, or from the form with no hole, and r²SCAN's starts may include its result. In \"HSE06, relaxed\", levels and comparisons between sites take the lower of the two forms, unless that hole went over 4.2 Å away. Where it's over 0.1 eV the lower, those comparisons leave out the other methods' values that involve this charge, as a film's means always do. They leave out those values in every method where HSE06's hole didn't stay at the defect, and r²SCAN's lies over 0.2 eV above one that spread or went elsewhere. A hop moves the defect by over 1.5 Å, or changes which anions are bonded to each other. It keeps its charge all the way, and in r²SCAN has a barrier back of at least 0.15 eV. Ways on which the charge leaves for a band weren't aimed at, and don't count. An oxide ion often moves by pushing on the next, so any O within 3 Å of it may make that move. But where the spare's own place moves no more than 1.5 Å, it's called a rearrangement, and isn't ranked among the ion's hops. A peroxide's paths were searched without spin, so a lower one on which its two holes part would be missed. A hop's barrier is r²SCAN's highest saddle over the start, with no zero-point energy or correction for images. Where it has several, those within 0.1 eV of that one were tested too, and some lower ones, as where its prefactor is large. So was every saddle at which a peroxide's bond is over 1.6 Å long, or shared with a third O, as the hybrids raise those. Its rate adds the waiting time over any of them that lengthens the wait by a quarter or more in some method. An untested one may still be the slowest. A rate is along that one way, and counts no time in any minimum but the start. A hop's end may fall further. A single hop may be undone, so these aren't the activation energies of diffusion. Rates are from harmonic transition-state theory with quantum modes and no thermal expansion, times Skodje and Truhlar's tunnelling factor for a parabolic barrier. A prefactor is one saddle's rate divided by exp(−barrier/kT), so it includes the zero-point energy, which the barrier leaves out. Every method's rate has r²SCAN's prefactor, in which any other mode within 15 cm⁻¹ of zero counts as 15. A hop is a site's lowest of its sort in r²SCAN, even where the defect would sooner ionise. A site has no value where none of that sort was converged, and may have none where its search suggests a lower one, so those that have one needn't be typical. Nor has it one in a method in which the hop is shallow, with a filled level at its start or a counted saddle over the conduction edge or within 0.3 eV of it. Of a site's hops that end with the same sort of bonds among anions, only the lowest counts, and none does where a lower way was left unjoined. Two sites that lead to one form and hop count once. Each quantity is over the sites that have it in all the methods shown, if there are at least four, and a method that lacks over a fifth of its sites isn't shown. Any groups are by the metals about the defect's anion at the start.", "film's_making": "The film is modelled by 8 cubic, periodic and stoichiometric cells of 171 atoms, with no surface and no hydrogen of their own. A learned potential cooled each from a melt, at 10 K/ps from 1,900 to 700 K, at no pressure. r²SCAN relaxed the cells to zero pressure, though a cube keeps a shear stress of about 1 GPa, and aged them: it put a vacancy (neutral, and +2) or a proton at each O, or a hydride beside each metal atom, relaxed, undid that and relaxed again, and kept any form that was over 0.04 eV lower with no O–O or metal–metal bond. A wider search can still find lower ones. A sputtered or ALD film isn't made so, and its structure may differ.", "known_errors": {"hops": "At 14 sites of seven such defects in two compositions, r²SCAN's search was repeated with about twice the starts and paths. Two, of F and Cl in an O's place, found lower starts and hadn't ended. Of the others' 14 lowest barriers, eight stayed within 0.05 eV, and six fell, by 3 to 23%, so a lower hop is often missed. Converged again in cells four times as large, in r²SCAN at the lower cutoff, 13 barriers moved by 0.06 eV (root mean square; 4% of their mean), and one of them by about 20%. Another, which moves 26 atoms, didn't converge there. At the same structures, 94 r²SCAN barriers, none of them O₂'s, differed in VASP by 0.05 eV (root mean square; 4% of their mean), and the oxide ion's by 9%. Against the RPA at the same structures, 131 barriers of F, Cl, N₂ and the oxide ion differed by 8% in r²SCAN, 4% in HSE06, 5% in DD-PBE0 and 14% in HISS (root mean squares, over their mean of 1.3 eV). But 31 of a peroxide were on average 5% under the RPA's in r²SCAN, and 28% over it in HSE06, 33% in DD-PBE0 and 55% in HISS. These defects' prefactors weren't tested, and nor was the harmonic approximation."}, "lab_check": {"hops": "We know of no measured barrier or rate that is surely this defect's, so these values are unchecked."}, "density_g/cm³": 5.66, "sites": "16 in 8 cells, each an O that was chosen at random, apart from its cell's others", "of_which_are_in_a_lower_form_of_their_cell,_to_which_the_defect_led,_and_needn't_be_typical": 1, "sites_at_which_a_hop_was_found,_by_charge": {"−2": 16, "0": 16}, "the barrier of the lowest hop found at charge −2 (the spare oxide ion moves on), in eV": {"sites": 14, "mean": {"r²SCAN": 0.81, "HSE06": 0.87, "DD-PBE0": 0.89, "HISS": 0.97, "HSE06, relaxed": 0.87}, "standard_deviation": {"r²SCAN": 0.33, "HSE06": 0.35, "DD-PBE0": 0.36, "HISS": 0.39, "HSE06, relaxed": 0.35}, "least": {"r²SCAN": 0.29, "HSE06": 0.26, "DD-PBE0": 0.26, "HISS": 0.27, "HSE06, relaxed": 0.26}, "most": {"r²SCAN": 1.61, "HSE06": 1.72, "DD-PBE0": 1.75, "HISS": 1.87, "HSE06, relaxed": 1.73}, "note": "At 1 of them, in some method and with electrons at the conduction edge, the defect may sooner change its charge."}, "log10 of the rate per second of the lowest hop found at charge −2 (the spare oxide ion moves on), at 100 °C": {"sites": 14, "mean": {"r²SCAN": 2.5, "HSE06": 1.8, "DD-PBE0": 1.4, "HISS": 0.4, "HSE06, relaxed": 1.7}, "standard_deviation": {"r²SCAN": 4.1, "HSE06": 4.4, "DD-PBE0": 4.5, "HISS": 4.9, "HSE06, relaxed": 4.5}}, "log10 of the rate per second of the lowest hop found at charge −2 (the spare oxide ion moves on), at 250 °C": {"sites": 14, "mean": {"r²SCAN": 5.6, "HSE06": 5.1, "DD-PBE0": 4.8, "HISS": 4.1, "HSE06, relaxed": 5.0}, "standard_deviation": {"r²SCAN": 2.9, "HSE06": 3.1, "DD-PBE0": 3.1, "HISS": 3.4, "HSE06, relaxed": 3.1}}, "log10 of the rate per second of the lowest hop found at charge −2 (the spare oxide ion moves on), at 400 °C": {"sites": 14, "mean": {"r²SCAN": 7.3, "HSE06": 6.9, "DD-PBE0": 6.7, "HISS": 6.1, "HSE06, relaxed": 6.9}, "standard_deviation": {"r²SCAN": 2.2, "HSE06": 2.4, "DD-PBE0": 2.4, "HISS": 2.6, "HSE06, relaxed": 2.4}}, "the barrier of the lowest hop found at charge 0 (the O–O bond passes to another pair of O), in eV": {"sites": 15, "mean": {"r²SCAN": 1.13, "HSE06": 1.55, "DD-PBE0": 1.65, "HISS": 1.92, "HSE06, relaxed": 1.55}, "standard_deviation": {"r²SCAN": 0.25, "HSE06": 0.26, "DD-PBE0": 0.27, "HISS": 0.3, "HSE06, relaxed": 0.26}, "least": {"r²SCAN": 0.73, "HSE06": 1.12, "DD-PBE0": 1.19, "HISS": 1.37, "HSE06, relaxed": 1.11}, "most": {"r²SCAN": 1.48, "HSE06": 1.92, "DD-PBE0": 2.03, "HISS": 2.36, "HSE06, relaxed": 1.93}, "note": "At 15 of them, in some method and with electrons at the conduction edge, the defect may sooner change its charge."}, "log10 of the rate per second of the lowest hop found at charge 0 (the O–O bond passes to another pair of O), at 100 °C": {"sites": 15, "mean": {"r²SCAN": -1.9, "HSE06": -7.6, "DD-PBE0": -8.9, "HISS": -12.6, "HSE06, relaxed": -7.6}, "standard_deviation": {"r²SCAN": 3.2, "HSE06": 3.4, "DD-PBE0": 3.5, "HISS": 3.8, "HSE06, relaxed": 3.4}}, "log10 of the rate per second of the lowest hop found at charge 0 (the O–O bond passes to another pair of O), at 250 °C": {"sites": 15, "mean": {"r²SCAN": 2.4, "HSE06": -1.7, "DD-PBE0": -2.6, "HISS": -5.2, "HSE06, relaxed": -1.7}, "standard_deviation": {"r²SCAN": 2.3, "HSE06": 2.4, "DD-PBE0": 2.5, "HISS": 2.7, "HSE06, relaxed": 2.4}}, "log10 of the rate per second of the lowest hop found at charge 0 (the O–O bond passes to another pair of O), at 400 °C": {"sites": 15, "mean": {"r²SCAN": 4.7, "HSE06": 1.6, "DD-PBE0": 0.9, "HISS": -1.2, "HSE06, relaxed": 1.6}, "standard_deviation": {"r²SCAN": 1.7, "HSE06": 1.8, "DD-PBE0": 1.9, "HISS": 2.1, "HSE06, relaxed": 1.9}}}